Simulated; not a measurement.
{"formula": "Zr5Al11", "space_group": "P4mm", "property": "plasma frequency and Fermi velocity", "method": {"name": "r²SCAN", "program": "The DFT code and BoltzTraP2 26.3.1", "known_error": "In our tests on 28 metals, its plasma frequencies missed the measured ones by 13% in the median and were mostly too high, most of all in the magnets Fe and FeSn, at 1.7 and 2.6 times the measured."}, "notes": ["BoltzTraP2 interpolated the bands from 507 irreducible k-points. The sums over the Fermi surface are at 300 K, without spin–orbit coupling. The plasma frequency is Drude's, unscreened. All electrons are taken to have one mean free path λ, which isn't calculated. Correlations that make electrons heavier are left out."], "structure": {"cell": {"a": 4.07, "c": 17.134}, "sites": [["Zr", "1a", 0, 0, 0], ["Zr", "1a", 0, 0, 0.2371], ["Zr", "1a", 0, 0, 0.4791], ["Zr", "1b", 0.5, 0.5, 0.4977], ["Zr", "1b", 0.5, 0.5, 0.7379], ["Al", "1a", 0, 0, 0.7424], ["Al", "1b", 0.5, 0.5, 0.2393], ["Al", "1b", 0.5, 0.5, 0.9902], ["Al", "2c", 0.5, 0, 0.1167], ["Al", "2c", 0.5, 0, 0.3613], ["Al", "2c", 0.5, 0, 0.6169], ["Al", "2c", 0.5, 0, 0.8679]], "relaxed_in": "r²SCAN", "starting_structure": "a guess, made by putting other elements into another crystal's structure, and relaxing or resizing it with learned potentials"}, "values": {"plasma_frequency_eV": 3.33, "rms_fermi_velocity_1e5_m_per_s": 4.8, "resistivity_times_mean_free_path_1e-16_ohm_m2": 22.7, "lowest_plasma_frequency_eV": 1.9, "highest_plasma_frequency_eV": 3.86, "resistivity_times_mean_free_path_along_best_axis_1e-16_ohm_m2": 17.0, "resistivity_times_mean_free_path_along_worst_axis_1e-16_ohm_m2": 68.4}, "ground_state": {"method": "r²SCAN", "program": "dft", "energy_above_hull_meV_per_atom": 81, "magnetic_order": "none"}, "notes_on_the_results": {"notes": ["The plasma frequency is 3.86 eV in the ab plane and 1.90 along c, with a root mean square of 3.33. On their own k-mesh, these sums have 0.33 states per eV and atom at the Fermi level.", "The resistivity times λ is 17.0 × 10⁻¹⁶ Ω m² in the ab plane and 68.4 along c, with a harmonic mean of 22.7."]}, "run_times": {"this_property": ["r²SCAN single point with band energies, 7 runs (16 atoms, 196 k-points): from 6 s (bands at 40 k-points) to 26 s (bands at 320 k-points) on 16 vCPUs (AMD EPYC), summing to 2.2 min.", "BoltzTraP2, band interpolation and Boltzmann transport, 4 runs (16 atoms, 6 bands): from 4 s (40 irreducible k-points) to 5 s (507 irreducible k-points) on 4 vCPUs (AMD EPYC), summing to 18 s.", "Together these used 36 vCPU-minutes."]}}